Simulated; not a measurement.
{"material": "P4/nmm HfSiS(001) on Ia-3 Sc₂O₃(100)", "family": "metals on semiconductors and insulators", "design": {"substrate": "Sc2O3", "film": "HfSiS", "fit": 1}, "method": "One abrupt interface between two stoichiometric slabs in vacuum, at 0 K, with the film strained to the substrate. Indices are on the axes of each space group's standard setting. Each crystal was relaxed beforehand in r²SCAN+rVV10 in VASP. The learned potential PET-MAD ranked its faces and endings, and with D3 chose the arrangement, and but for magnetic metals and some other magnets set the film's thinning and inner displacements and each slab's far face, which DFT holds as they are. r²SCAN+rVV10 in our DFT code (PAW, 480 eV, dipole correction) relaxed up to 6 Å on each side of the interface, and the same atoms of each slab alone, for up to three pairs of endings. The values are those of the pair with the highest work of separation less the cost of its two cuts, which is the potential's less what the bare slabs gain in DFT. Band edges are those of the unstrained bulk crystals in HSE06, plus any spin–orbit shift from r²SCAN in VASP, lined up by the atoms' potentials in each slab's middle, and followed to the interface along any field there.", "check_against_measurements": {"summary": "The barriers were compared with published measurements on 249 pairs, whatever face was measured and with a pair's two barriers related by its measured gap, and were 0.45 eV off for electrons and 0.53 for holes (root mean square), with the largest misses on wide gaps. Their differences between two substrates under one metal beat predicting none, though for electrons only narrowly without the gaps of over 5 eV, but those between two metals on one substrate didn't: they were 0.44 eV off against 0.38, though 70% of those measured at 0.2 eV or more had the right sign. The works were compared with those of 62 pairs, mostly from liquid drops on ceramics or glass and then raised by 28% (the median by which the solid metals' calculated surface energies exceed their liquids' measured surface tensions), and were 0.76 J/m² too high on average, most of all on nitrides, SiC and diamond, and their differences were worse than predicting none (1.04 against 0.54 J/m²). The dipole is unchecked. Where two metals' barriers were calculated to differ by 0.65 eV or more, the measured difference was typically a third of that, so a ranking of metals is the calculation's, and may not hold in real contacts. The 25 electron barriers that were calculated at 0.6 eV or less, with 1.5 eV or more for holes, were 0.5 eV too low on average. About a fifth of the library was added after this comparison: most of its magnets, ordered alloys and semimetals, every crystal of over 24 atoms, and those with Pr, Nd or a noble gas. Eleven electron barriers with those metals, seven of them Cr's, were then 0.77 eV off, or 0.43 without Cr on BN, which was 2.2 eV too low. Three more were stopped unfinished.", "properties": {"electron barrier": {"bar": "missed, with an error in a change of substrate of 0.63 eV, against a bar of 0.40 and 1.31 for predicting no change", "least_change_taken_as_resolved": "0.65 eV"}, "hole barrier": {"bar": "missed, with an error in a change of substrate of 0.80 eV, against a bar of 0.40 and 1.71 for predicting no change", "least_change_taken_as_resolved": "0.8 eV"}}, "failed": {"a barrier's change between two metals on one substrate": "an error of 0.44 eV, against a bar of 0.40 and 0.38 for predicting no change", "work of separation": "an error in a change of 1.04 J/m², against a bar of 0.45 and 0.54 for predicting no change"}}, "known_limit": "Against measurements of liquid metals on crystals with a gap, this method's works of separation did worse than predicting no change. They are those of ideal, clean faces, and can be many times the measured ones, above all on diamond, SiC and nitrides.", "warnings": ["Only those faces of Sc₂O₃ that have small cells were tried, so it may have one of lower energy.", "Nothing tests how far the two crystals would react in time, or whether this interface could be grown. Other faces, endings or oxygen contents can give very different values."], "caution": "Some of these results are doubtful; see the notes after them.", "substrate": {"formula": "Sc2O3", "space_group": "Ia-3", "lattice_lengths_A": [9.841, 9.841, 9.841], "face": "(100)", "cells_in_the_ending": 1, "outer_planes_before_relaxing": "O₂, Sc₂ at 1.2 Å, Sc₂ at 1.5 Å, O₆ at 2.3 Å (the cut goes through a plane of O₈, and leaves it partly filled, with O₂)", "on_the_relaxed_bare_face": "each element's outermost atom lies at a depth of 0.0 Å for O and 1.0 Å for Sc", "hse06_gap_eV": 5.69, "r2scan_rvv10_gap_without_spin_orbit_coupling_eV": 4.42, "spin_orbit_coupling_included": false, "bare_ionisation_energy_eV": 7.77, "bare_electron_affinity_eV": 2.09}, "film": {"formula": "HfSiS", "space_group": "P4/nmm", "lattice_lengths_A": [3.515, 3.515, 7.999], "face": "(001)", "cells_in_the_ending": 1, "outer_planes_before_relaxing": "S, Hf at 0.9 Å", "on_the_relaxed_bare_face": "each element's outermost atom lies at a depth of 0.0 Å for S, 1.0 Å for Hf and 3.2 Å for Si", "note": "The lattice lengths are the unstrained crystal's, and the bare levels the strained film's.", "bare_work_function_eV": 4.81}, "fit": "8 cells of HfSiS(001) on 1 of Sc₂O₃(100), with [1-10] along [001], in 96.9 Å² and 256 atoms; the film is strained by −1.0% and −1.0% in the plane and +1.1% along its normal", "values": {"electron_barrier_eV": 2.02, "hole_barrier_eV": 3.66, "work_of_separation_J_per_m2": 1.1, "shortest_distance_across_A": 2.01, "interface_dipole_eV": 0.7}, "standard_errors": {"electron_barrier_eV": 0.08, "hole_barrier_eV": 0.08, "interface_dipole_eV": 0.08}, "definitions": {"electron_barrier_eV": "The substrate's conduction edge less the Fermi level.", "hole_barrier_eV": "The Fermi level less the substrate's valence edge.", "work_of_separation_J_per_m2": "The energy to part the interface into two relaxed slabs, with the film still strained.", "shortest_distance_across_A": "The shortest distance between an atom of the substrate and one of the film.", "interface_dipole_eV": "How far joining raises the film's levels against the substrate's, from where a common vacuum level puts them.", "standard_errors": "Rough allowances for tied endings, a field in a slab, charge in r²SCAN's bands or a semimetal's gap on the k-mesh. They aren't statistical, and leave out the method's own error."}, "search": ["the learned potential PET-MAD, with D3's dispersion, relaxed 32 placings of 2 pairs of endings, and has a work of separation of 1.19 J/m² for this one", "Sc₂O₃ ends, before relaxing and in one cell of its face, in O₂, Sc₂ at 1.2 Å, Sc₂ at 1.5 Å, O₆ at 2.3 Å (the cut goes through a plane of O₈, and leaves it partly filled, with O₂)", "HfSiS ends, before relaxing and in one cell of its face, in S, Hf at 0.9 Å"], "other_endings": ["in the same DFT with Sc₂O₃ ending in O, Sc₂ at 1.2 Å, Sc₂ at 1.5 Å, O₇ at 2.3 Å (the cut goes through a plane of O₈, and leaves it partly filled, with O), which ranks 0.28 J/m² behind: electron barrier 3.92 eV, hole barrier 1.77 eV, dipole +0.36 eV and work of separation 0.94 J/m², with a bare ionisation energy of 6.22 eV for Sc₂O₃ and Hf–O nearest across (its joined cell's furthest atom, of Sc, moved 0.30 Å)"], "bonding": "shortest distance across 2.01 Å (Hf–O, the film's atom first); contacts within 1.17 times their covalent radii and 0.7 Å of both atoms' shortest: Hf–O 2.1 per nm² at 2.01 Å, S–Sc 6.2 per nm² at 2.72–3.14 Å", "structure": {"cell_A": [[9.841, 0.0, 0.0], [0.0, 9.841, 0.0], [0.0, 0.0, 50.4]], "symbols": "O O Sc Sc Sc Sc O O O O O O O O O O Sc Sc Sc Sc Sc Sc Sc Sc O O O O O O O O O O O O Sc Sc Sc Sc Sc Sc Sc Sc O O O O O O O O O O O O Sc Sc Sc Sc Sc Sc Sc Sc O O O O O O O O O O O O Sc Sc Sc Sc Sc Sc Sc Sc O O O O O O O O O O O O Sc Sc Sc Sc Sc Sc Sc Sc O O O O O O O O O O O O Sc Sc Sc Sc Sc Sc Sc Sc O O O O O O O O O O O O Sc Sc Sc Sc Sc Sc Sc Sc O O O O O O O O O O Sc Sc Sc Sc O O S Hf Si Si Hf S S Hf Si Si Hf S S Hf Si Si Hf S S Hf Si Si Hf S S Hf Si Si Hf S S Hf Si Si Hf S S Hf Si Si Hf S S Hf Si Si Hf S S Hf Si Si Hf S S Hf Si Si Hf S S Hf Si Si Hf S S Hf Si Si Hf S S Hf Si Si Hf S S Hf Si Si Hf S S Hf Si Si Hf S S Hf Si Si Hf S", "substrate_atoms": 160, "positions_from_the_learned_potential_A": [[8.49, 6.12, 6.66], [6.27, 3.73, 6.66], [5.44, 2.52, 7.82], [9.33, 7.32, 7.83], [2.46, 0.0, 8.23], [7.38, 4.93, 7.78], [1.29, 8.14, 8.51], [8.74, 3.51, 8.82], [6.02, 6.34, 8.82], [3.63, 1.71, 8.51], [8.37, 8.75, 8.81], [6.4, 1.09, 8.81], [6.05, 3.67, 9.33], [1.22, 0.99, 9.32], [8.71, 6.17, 9.33], [3.7, 8.85, 9.32], [7.26, 7.45, 9.99], [7.51, 2.39, 9.99], [2.5, 2.33, 10.18], [2.43, 7.51, 10.19], [5.04, 0.36, 10.09], [9.57, 4.61, 10.21], [9.73, 9.48, 10.09], [5.19, 5.23, 10.21], [8.82, 1.15, 11.07], [3.82, 3.74, 11.01], [5.95, 8.69, 11.07], [1.11, 6.1, 11.01], [3.43, 1.07, 11.39], [1.5, 8.77, 11.39], [6.5, 6.04, 11.47], [8.26, 3.8, 11.47], [3.78, 6.43, 11.32], [6.12, 1.5, 11.52], [8.65, 8.34, 11.52], [1.14, 3.41, 11.32], [2.46, 4.92, 12.14], [7.38, 9.84, 12.22], [9.48, 2.45, 12.55], [0.32, 7.38, 12.55], [5.28, 7.4, 12.55], [4.6, 2.46, 12.55], [7.38, 4.92, 12.95], [2.46, 0.0, 12.92], [6.09, 3.4, 13.61], [3.75, 8.32, 13.61], [1.17, 1.52, 13.61], [8.67, 6.44, 13.61], [6.44, 8.78, 13.72], [8.32, 1.07, 13.72], [3.4, 3.85, 13.72], [1.52, 5.99, 13.72], [1.07, 8.67, 14.07], [5.99, 6.09, 14.07], [3.85, 1.17, 14.07], [8.78, 3.75, 14.07], [2.46, 2.46, 15.01], [2.46, 7.38, 15.01], [7.38, 7.38, 15.01], [7.38, 2.46, 15.01], [0.0, 5.27, 15.01], [4.92, 9.49, 15.01], [4.92, 4.57, 15.01], [0.0, 0.35, 15.01], [3.85, 6.09, 15.95], [8.78, 8.67, 15.95], [1.07, 3.75, 15.95], [5.99, 1.17, 15.95], [8.32, 5.99, 16.3], [6.44, 3.85, 16.3], [1.52, 1.07, 16.3], [3.4, 8.78, 16.3], [8.67, 1.52, 16.4], [1.17, 6.44, 16.4], [3.75, 3.4, 16.4], [6.09, 8.32, 16.4], [7.38, 0.0, 17.12], [2.46, 4.92, 17.12], [4.57, 7.38, 17.47], [5.27, 2.46, 17.47], [0.35, 2.46, 17.47], [9.49, 7.38, 17.47], [2.46, 0.0, 17.82], [7.38, 4.92, 17.82], [1.17, 8.32, 18.53], [8.67, 3.4, 18.53], [6.09, 6.44, 18.53], [3.75, 1.52, 18.53], [1.52, 3.85, 18.64], [3.4, 5.99, 18.64], [8.32, 8.78, 18.64], [6.44, 1.07, 18.64], [5.99, 3.75, 18.99], [1.07, 1.17, 18.99], [8.78, 6.09, 18.99], [3.85, 8.67, 18.99], [7.38, 7.38, 19.93], [7.38, 2.46, 19.93], [2.46, 2.46, 19.93], [2.46, 7.38, 19.93], [4.92, 0.35, 19.93], [0.0, 4.57, 19.93], [0.0, 9.49, 19.93], [4.92, 5.27, 19.93], [8.78, 1.17, 20.87], [3.85, 3.75, 20.87], [5.99, 8.67, 20.87], [1.07, 6.09, 20.87], [3.4, 1.07, 21.22], [1.52, 8.78, 21.22], [6.44, 5.99, 21.22], [8.32, 3.85, 21.22], [3.75, 6.44, 21.32], [6.09, 1.52, 21.32], [8.67, 8.32, 21.32], [1.17, 3.4, 21.32], [2.46, 4.92, 21.96], [7.38, 9.84, 22.0], [9.52, 2.46, 22.38], [0.36, 7.4, 22.37], [5.24, 7.39, 22.38], [4.56, 2.44, 22.37], [7.38, 4.92, 22.79], [2.46, 0.0, 22.71], [6.06, 3.41, 23.62], [3.73, 8.34, 23.42], [1.19, 1.5, 23.42], [8.7, 6.43, 23.62], [6.41, 8.79, 23.54], [8.35, 1.05, 23.54], [3.34, 3.82, 23.46], [1.58, 6.02, 23.46], [1.03, 8.67, 23.87], [6.02, 6.11, 23.92], [3.89, 1.16, 23.87], [8.74, 3.73, 23.93], [2.54, 2.39, 24.9], [2.38, 7.45, 24.9], [7.36, 7.55, 24.75], [7.41, 2.28, 24.76], [0.24, 5.22, 24.7], [4.85, 9.51, 24.86], [4.68, 4.62, 24.7], [0.07, 0.32, 24.86], [3.82, 6.16, 25.68], [8.61, 8.83, 25.68], [1.1, 3.68, 25.68], [6.15, 1.0, 25.69], [1.47, 1.1, 26.1], [3.45, 8.74, 26.1], [8.61, 1.65, 26.36], [1.14, 6.32, 26.09], [3.78, 3.52, 26.08], [6.15, 8.19, 26.36], [7.38, 9.84, 26.85], [2.46, 4.92, 26.92], [4.45, 7.43, 27.13], [0.47, 2.41, 27.13], [1.39, 3.78, 28.29], [3.55, 6.04, 28.29], [3.7, 6.13, 43.74], [6.16, 6.13, 42.74], [4.93, 7.37, 40.62], [4.93, 4.9, 40.62], [3.7, 6.13, 38.48], [6.16, 6.13, 37.57], [3.7, 6.13, 35.62], [6.16, 6.13, 34.71], [4.92, 7.35, 32.56], [4.93, 4.91, 32.56], [3.68, 6.1, 30.29], [6.24, 6.16, 29.41], [8.62, 6.13, 43.74], [1.24, 6.13, 42.74], [0.01, 7.37, 40.62], [0.01, 4.9, 40.62], [8.62, 6.13, 38.48], [1.24, 6.13, 37.57], [8.62, 6.13, 35.62], [1.24, 6.13, 34.71], [0.0, 7.37, 32.58], [0.01, 4.9, 32.56], [8.6, 6.14, 30.46], [1.08, 6.28, 29.51], [1.24, 3.67, 43.74], [3.7, 3.67, 42.74], [2.47, 4.9, 40.62], [2.47, 2.44, 40.62], [1.24, 3.67, 38.48], [3.7, 3.67, 37.57], [1.24, 3.67, 35.62], [3.7, 3.67, 34.71], [2.47, 4.9, 32.55], [2.47, 2.45, 32.56], [1.27, 3.7, 30.29], [3.87, 3.53, 29.51], [3.7, 1.21, 43.74], [6.16, 1.21, 42.74], [4.93, 2.44, 40.62], [4.93, 9.82, 40.62], [3.7, 1.21, 38.48], [6.16, 1.21, 37.57], [3.7, 1.21, 35.62], [6.16, 1.21, 34.71], [4.94, 2.44, 32.58], [4.94, 9.82, 32.58], [3.72, 1.21, 30.47], [6.21, 1.16, 29.39], [6.16, 3.67, 43.74], [8.62, 3.67, 42.74], [7.39, 4.9, 40.62], [7.39, 2.44, 40.62], [6.16, 3.67, 38.48], [8.62, 3.67, 37.57], [6.16, 3.67, 35.62], [8.62, 3.67, 34.71], [7.39, 4.9, 32.58], [7.4, 2.44, 32.58], [6.19, 3.67, 30.46], [8.55, 3.65, 29.41], [8.62, 1.21, 43.74], [1.24, 1.21, 42.74], [0.01, 2.44, 40.62], [0.01, 9.82, 40.62], [8.62, 1.21, 38.48], [1.24, 1.21, 37.57], [8.62, 1.21, 35.62], [1.24, 1.21, 34.71], [0.02, 2.46, 32.56], [0.0, 9.83, 32.58], [8.61, 1.22, 30.48], [1.21, 1.13, 29.46], [1.24, 8.59, 43.74], [3.7, 8.59, 42.74], [2.47, 9.83, 40.62], [2.47, 7.36, 40.62], [1.24, 8.59, 38.48], [3.7, 8.59, 37.57], [1.24, 8.59, 35.62], [3.7, 8.59, 34.71], [2.47, 9.83, 32.57], [2.47, 7.36, 32.56], [1.22, 8.6, 30.47], [3.73, 8.68, 29.46], [6.16, 8.59, 43.74], [8.62, 8.59, 42.74], [7.39, 9.83, 40.62], [7.39, 7.36, 40.62], [6.16, 8.59, 38.48], [8.62, 8.59, 37.57], [6.16, 8.59, 35.62], [8.62, 8.59, 34.71], [7.39, 9.83, 32.58], [7.39, 7.37, 32.58], [6.17, 8.59, 30.48], [8.57, 8.65, 29.39]], "relaxed_positions_A": [[8.49, 6.12, 6.66], [6.27, 3.73, 6.66], [5.44, 2.52, 7.82], [9.33, 7.32, 7.83], [2.46, 0.0, 8.23], [7.38, 4.93, 7.78], [1.29, 8.14, 8.51], [8.74, 3.51, 8.82], [6.02, 6.34, 8.82], [3.63, 1.71, 8.51], [8.37, 8.75, 8.81], [6.4, 1.09, 8.81], [6.05, 3.67, 9.33], [1.22, 0.99, 9.32], [8.71, 6.17, 9.33], [3.7, 8.85, 9.32], [7.26, 7.45, 9.99], [7.51, 2.39, 9.99], [2.5, 2.33, 10.18], [2.43, 7.51, 10.19], [5.04, 0.36, 10.09], [9.57, 4.61, 10.21], [9.73, 9.48, 10.09], [5.19, 5.23, 10.21], [8.82, 1.15, 11.07], [3.82, 3.74, 11.01], [5.95, 8.69, 11.07], [1.11, 6.1, 11.01], [3.43, 1.07, 11.39], [1.5, 8.77, 11.39], [6.5, 6.04, 11.47], [8.26, 3.8, 11.47], [3.78, 6.43, 11.32], [6.12, 1.5, 11.52], [8.65, 8.34, 11.52], [1.14, 3.41, 11.32], [2.46, 4.92, 12.14], [7.38, 9.84, 12.22], [9.48, 2.45, 12.55], [0.32, 7.38, 12.55], [5.28, 7.4, 12.55], [4.6, 2.46, 12.55], [7.38, 4.92, 12.95], [2.46, 0.0, 12.92], [6.09, 3.4, 13.61], [3.75, 8.32, 13.61], [1.17, 1.52, 13.61], [8.67, 6.44, 13.61], [6.44, 8.78, 13.72], [8.32, 1.07, 13.72], [3.4, 3.85, 13.72], [1.52, 5.99, 13.72], [1.07, 8.67, 14.07], [5.99, 6.09, 14.07], [3.85, 1.17, 14.07], [8.78, 3.75, 14.07], [2.46, 2.46, 15.01], [2.46, 7.38, 15.01], [7.38, 7.38, 15.01], [7.38, 2.46, 15.01], [0.0, 5.27, 15.01], [4.92, 9.49, 15.01], [4.92, 4.57, 15.01], [0.0, 0.35, 15.01], [3.85, 6.09, 15.95], [8.78, 8.67, 15.95], [1.07, 3.75, 15.95], [5.99, 1.17, 15.95], [8.32, 5.99, 16.3], [6.44, 3.85, 16.3], [1.52, 1.07, 16.3], [3.4, 8.78, 16.3], [8.67, 1.52, 16.4], [1.17, 6.44, 16.4], [3.75, 3.4, 16.4], [6.09, 8.32, 16.4], [7.38, 0.0, 17.12], [2.46, 4.92, 17.12], [4.57, 7.38, 17.47], [5.27, 2.46, 17.47], [0.35, 2.46, 17.47], [9.49, 7.38, 17.47], [2.46, 0.0, 17.82], [7.38, 4.92, 17.82], [1.17, 8.32, 18.53], [8.67, 3.4, 18.53], [6.09, 6.44, 18.53], [3.75, 1.52, 18.53], [1.52, 3.85, 18.64], [3.4, 5.99, 18.64], [8.32, 8.78, 18.64], [6.44, 1.07, 18.64], [5.99, 3.75, 18.99], [1.07, 1.17, 18.99], [8.78, 6.09, 18.99], [3.85, 8.67, 18.99], [7.38, 7.38, 19.93], [7.38, 2.46, 19.93], [2.46, 2.46, 19.93], [2.46, 7.38, 19.93], [4.92, 0.35, 19.93], [0.0, 4.57, 19.93], [0.0, 9.49, 19.93], [4.92, 5.27, 19.93], [8.78, 1.17, 20.87], [3.85, 3.75, 20.87], [5.99, 8.67, 20.87], [1.07, 6.09, 20.87], [3.4, 1.07, 21.22], [1.52, 8.78, 21.22], [6.44, 5.99, 21.22], [8.32, 3.85, 21.22], [3.75, 6.44, 21.32], [6.09, 1.52, 21.32], [8.67, 8.32, 21.32], [1.17, 3.4, 21.32], [2.46, 4.92, 21.97], [7.38, 9.84, 22.01], [9.52, 2.46, 22.39], [0.36, 7.4, 22.39], [5.25, 7.38, 22.39], [4.56, 2.44, 22.39], [7.38, 4.92, 22.81], [2.46, -0.0, 22.73], [6.06, 3.41, 23.62], [3.74, 8.34, 23.42], [1.18, 1.5, 23.42], [8.7, 6.43, 23.62], [6.43, 8.79, 23.53], [8.34, 1.05, 23.53], [3.34, 3.83, 23.47], [1.58, 6.01, 23.47], [1.03, 8.68, 23.87], [6.02, 6.11, 23.93], [3.89, 1.16, 23.88], [8.74, 3.73, 23.93], [2.54, 2.39, 24.92], [2.38, 7.45, 24.92], [7.36, 7.56, 24.77], [7.41, 2.28, 24.78], [0.24, 5.22, 24.73], [4.86, 9.5, 24.87], [4.68, 4.62, 24.72], [0.06, 0.34, 24.87], [3.81, 6.16, 25.68], [8.6, 8.83, 25.69], [1.11, 3.68, 25.68], [6.16, 1.0, 25.69], [1.47, 1.09, 26.1], [3.45, 8.75, 26.1], [8.63, 1.64, 26.32], [1.14, 6.32, 26.1], [3.78, 3.51, 26.09], [6.13, 8.2, 26.32], [7.38, 9.84, 26.89], [2.46, 4.92, 26.94], [4.45, 7.44, 27.16], [0.47, 2.39, 27.17], [1.39, 3.78, 28.29], [3.55, 6.04, 28.29], [3.7, 6.14, 43.81], [6.16, 6.14, 42.81], [4.93, 7.37, 40.69], [4.93, 4.91, 40.69], [3.7, 6.14, 38.55], [6.16, 6.14, 37.64], [3.7, 6.14, 35.68], [6.16, 6.14, 34.78], [4.92, 7.35, 32.6], [4.93, 4.92, 32.6], [3.68, 6.11, 30.29], [6.25, 6.16, 29.4], [8.62, 6.14, 43.81], [1.24, 6.14, 42.81], [0.01, 7.37, 40.69], [0.01, 4.91, 40.69], [8.62, 6.14, 38.55], [1.24, 6.14, 37.64], [8.62, 6.14, 35.68], [1.24, 6.14, 34.78], [-0.0, 7.38, 32.62], [0.01, 4.9, 32.6], [8.59, 6.16, 30.48], [1.08, 6.29, 29.55], [1.24, 3.68, 43.81], [3.7, 3.68, 42.81], [2.47, 4.91, 40.69], [2.47, 2.45, 40.69], [1.24, 3.68, 38.55], [3.7, 3.68, 37.64], [1.24, 3.68, 35.68], [3.7, 3.68, 34.78], [2.47, 4.91, 32.57], [2.46, 2.45, 32.6], [1.26, 3.71, 30.29], [3.86, 3.53, 29.55], [3.7, 1.22, 43.81], [6.16, 1.22, 42.81], [4.93, 2.45, 40.69], [4.93, 9.83, 40.69], [3.7, 1.22, 38.55], [6.16, 1.22, 37.64], [3.7, 1.22, 35.68], [6.16, 1.22, 34.78], [4.94, 2.44, 32.61], [4.93, 9.82, 32.61], [3.73, 1.21, 30.49], [6.23, 1.14, 29.35], [6.16, 3.68, 43.81], [8.62, 3.68, 42.81], [7.39, 4.91, 40.69], [7.39, 2.45, 40.69], [6.16, 3.68, 38.55], [8.62, 3.68, 37.64], [6.16, 3.68, 35.68], [8.62, 3.68, 34.78], [7.39, 4.91, 32.62], [7.4, 2.45, 32.61], [6.19, 3.66, 30.48], [8.54, 3.66, 29.39], [8.62, 1.22, 43.81], [1.24, 1.22, 42.81], [0.01, 2.45, 40.69], [0.01, 9.83, 40.69], [8.62, 1.22, 38.55], [1.24, 1.22, 37.64], [8.62, 1.22, 35.68], [1.24, 1.22, 34.78], [0.03, 2.47, 32.6], [0.01, 9.84, 32.61], [8.61, 1.22, 30.5], [1.22, 1.13, 29.46], [1.24, 8.6, 43.81], [3.7, 8.6, 42.81], [2.47, 9.83, 40.69], [2.47, 7.37, 40.69], [1.24, 8.6, 38.55], [3.7, 8.6, 37.64], [1.24, 8.6, 35.68], [3.7, 8.6, 34.78], [2.47, 9.83, 32.62], [2.48, 7.36, 32.6], [1.21, 8.61, 30.49], [3.72, 8.69, 29.46], [6.16, 8.6, 43.81], [8.62, 8.6, 42.81], [7.39, 9.83, 40.69], [7.39, 7.37, 40.69], [6.16, 8.6, 38.55], [8.62, 8.6, 37.64], [6.16, 8.6, 35.68], [8.62, 8.6, 34.78], [7.39, 9.83, 32.6], [7.39, 7.37, 32.61], [6.17, 8.6, 30.5], [8.56, 8.68, 29.35]], "largest_force_eV_per_A": 0.014}, "notes_on_the_results": {"warnings": ["Sc₂O₃'s bare levels, and so the dipole, are those of its partly filled plane, and may be far from a real surface's. So may the line-up, where the crystals hardly bond.", "HfSiS has few states at its Fermi level, which its faces, strain or doping can therefore move, and it's calculated without spin–orbit coupling. On this k-mesh its slab shows a gap of 0.15 eV, within which that level is unsure, and the standard errors allow half of it.", "Alone, the slab of Sc₂O₃ has rearranged, moving an atom of O by 3.0 Å. Its bare levels are that slab's, and the work is measured against it."]}, "run_times": ["structure search with the learned potential PET-MAD and D3 (256 atoms): 745 s on 16 vCPUs (AMD EPYC).", "r²SCAN+rVV10 potentials and edges of a bulk crystal in our DFT code (40 atoms): 10 s on 16 vCPUs (Intel Xeon).", "HSE06 band edges of a bulk crystal in our DFT code (40 atoms): 41 s on 60 vCPUs (AMD EPYC).", "r²SCAN+rVV10 relaxation of a slab in our DFT code, 5 runs (96 to 256 atoms): 159 to 1,507 s each on 16 vCPUs (AMD EPYC, Intel Xeon).", "r²SCAN+rVV10 single point of a slab in our DFT code, 2 runs (256 atoms): 455 to 574 s each on 60 vCPUs (AMD EPYC, Intel Xeon).", "r²SCAN+rVV10 single point of a slab in our DFT code, 3 runs (96 to 160 atoms): 197 to 323 s each on 16 vCPUs (AMD EPYC, Intel Xeon)."]}